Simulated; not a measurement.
{"formula": "Ba(AsF6)2", "space_group": "P1", "property": "effective masses", "method": {"name": "r²SCAN+rVV10 without spin–orbit coupling or phonons, as the bare bands' conductivity masses, averaged over each edge's carriers at 300 K", "program": "The DFT code and BoltzTraP2 26.3.1", "known_error": "We have no test on bands as narrow as its holes', whose masses depend strongly on the functional, and whose real carriers often hop as small polarons, while in our tests the electrons' masses of 12 semiconductors were 8% off HSE06's."}, "notes": ["A carrier's mass is the harmonic mean over directions.", "The distance to the next band is the least at one k-point, among the states within 0.1 eV of the edge.", "A density-of-states mass gives the effective density of states at 300 K, and can lie under the conductivity mass where a band isn't parabolic.", "Values are capped at 50 mₑ. A heavier mass is only rough, and the interpolation's noise can make it far too light.", "Coordinates of k are in the reciprocal axes of the conventional cell.", "The remaining notes are on the crystal's structure and ground state.", "The gap of a halide in r²SCAN+rVV10 is typically 25 to 35% too narrow, by our tests."], "structure": {"cell": {"a": 4.907, "b": 5.307, "c": 9.556, "alpha": 76.6, "beta": 74.54, "gamma": 62.52}, "sites": [["Ba", "1a", 0, 0, 0], ["As", "1a", 0.4859, 0.5433, 0.2646], ["As", "1a", 0.9002, 0.6747, 0.7371], ["F", "1a", 0.0508, 0.512, 0.9065], ["F", "1a", 0.1001, 0.8836, 0.7138], ["F", "1a", 0.0845, 0.7476, 0.2861], ["F", "1a", 0.2105, 0.407, 0.652], ["F", "1a", 0.4546, 0.4612, 0.0965], ["F", "1a", 0.4509, 0.2412, 0.3538], ["F", "1a", 0.5191, 0.8523, 0.1496], ["F", "1a", 0.5228, 0.6446, 0.4104], ["F", "1a", 0.5892, 0.9331, 0.8489], ["F", "1a", 0.6913, 0.4653, 0.7942], ["F", "1a", 0.7356, 0.8453, 0.5885], ["F", "1a", 0.8889, 0.3548, 0.2093]], "relaxed_in": "r²SCAN+rVV10", "starting_structure": "a guess, made by putting other elements into another crystal's structure, and relaxing or resizing it with learned potentials"}, "values": {"electron_mass_mₑ": 0.97, "electron_masses_by_direction_mₑ": {"at 14° from a": 0.95, "at 32° from the normal to the ac plane": 0.97, "at 40° from the normal to the ab plane": 1.0}, "electron_mass_within_layers_mₑ": 0.97, "electron_density_of_states_mass_mₑ": 0.94, "effective_density_of_conduction_states_at_300_K_per_cm3": 2.3e+19, "conduction_bottom_at": "Γ", "distance_to_the_next_conduction_band_eV": 0.68, "hole_mass_mₑ": 45, "hole_masses_by_direction_mₑ": {"at 10° from the normal to the ab plane": 18, "at 21° from the normal to the bc plane": "over 50", "at 7° from b": "over 50"}, "hole_mass_within_layers_mₑ": "over 50", "hole_density_of_states_mass_mₑ": 32, "effective_density_of_valence_states_at_300_K_per_cm3": 4.6e+21, "valence_top_at": "zone-boundary point k = (0, 0.5, 0.5)", "distance_to_the_next_valence_band_eV": 0.0}, "ground_state": {"method": "r²SCAN+rVV10", "program": "dft", "energy_above_hull_meV_per_atom": 0, "magnetic_order": "none"}, "notes_on_the_results": {"notes": ["Holes, whose edge lies at the zone-boundary point k = (0, 0.5, 0.5): 17.6 mₑ at 10° from the normal to the ab plane, 160 at 21° from the normal to the bc plane and 260 at 7° from b, with a harmonic mean of 44.9. Within the layers the mass runs from 130 mₑ at 15° from the normal to the bc plane to 260 at 11° from b, with a harmonic mean of 170. Their density-of-states mass, with all bands and valleys, is 32.3 mₑ. At the edge's own wavevector, the next band lies 0.13 eV lower. Among the states within 0.1 eV of the edge, that vertical distance falls to zero."]}, "run_times": {"this_property": ["r²SCAN+rVV10 single point with band energies, 5 runs (15 atoms, 60 k-points): from 15 s (bands at 146 k-points) to 26 s (bands at 320 k-points) on 16 vCPUs (AMD EPYC), summing to 97 s.", "r²SCAN+rVV10 single point with band energies (15 atoms, 60 k-points, bands at 1 k-point): 20 s on 4 vCPUs (AMD EPYC).", "BoltzTraP2, band interpolation and Boltzmann transport (15 atoms, 8 bands, 574 irreducible k-points): 11 s on 4 vCPUs (AMD EPYC).", "Together these used 28 vCPU-minutes."]}}